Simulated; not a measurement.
{"film": "amorphous InGaZnO₄ of low density (4.75 g/cm³)", "defect": "an added N₂ molecule", "series": "N₂ molecules in amorphous InGaZnO₄ of low density (4.75 g/cm³), from site to site", "method": "Plane-wave PAW DFT in our DFT code, at the one k-point (¼, ¼, ¼) and at the film's own fixed lattice. r²SCAN found the structures, with the middle of a smooth cutoff at 330 eV in the searches and then at 540 eV. HSE06, DD-PBE0 and HISS are single points at those structures, at 510 eV. DD-PBE0 has 1/ε∞ = 0.337 of exact exchange, by the film's calculated ε∞, and HISS is a double range-separated hybrid. An even number of electrons was relaxed without spin, and then tested for a lower magnetic state in r²SCAN, but not in the hybrids. \"HSE06, relaxed\" is no single point, but has each structure converged again in HSE06. At each charge DFT relaxed starting structures about the site. Where a first round of those gave a form of the wanted sort, with an even number of electrons, a learned potential proposed more. The lowest form of that sort was taken, which needn't be the lowest in the cell. Where hops were searched, it then settled, step by step, into any lower minimum that it reaches with its charge kept, either over less than 0.2 eV or, if that minimum is no hop away, by a way no higher than its lowest hop. The film wasn't annealed about it. Only whole, neutral N₂ was searched. The first starts lay within about 3.5 Å of the chosen O, and were followed wherever they relaxed to. No dispersion correction was added, which would lower a molecule's energy in the film. Its turning and rattling are treated as harmonic vibrations, which is crude in a wide void. A hop moves the defect by over 1.5 Å, or changes which anions are bonded to each other. It keeps its charge all the way, and in r²SCAN has a barrier back of at least 0.15 eV. Ways on which the charge leaves for a band weren't aimed at, and don't count. A hop may only cross the void that it's in, and leaving that can take several times as much, so the lowest doesn't show how mobile it is. It starts beside its cell's widest void, so the barriers to leaving that are probably higher than those between narrower places. A hop's barrier is r²SCAN's highest saddle over the start, with no zero-point energy or correction for images. Where it has several, those within 0.1 eV of that one were tested too, and some lower ones, as where its prefactor is large. Its rate adds the waiting time over any of them that lengthens the wait by a quarter or more in some method. An untested one may still be the slowest. A rate is along that one way, and counts no time in any minimum but the start. A hop's end may fall further. A single hop may be undone, so these aren't the activation energies of diffusion. Climbing-image nudged elastic bands (NEBs) ran towards the likeliest neighbouring minima. A saddle was sought at each hump, and any that converged was relaxed down both sides, until saddles, or NEBs with no hump, joined the two ends, or a few rounds had run. The lowest hops found are given, with each sort of end in turn. Rates are from harmonic transition-state theory with quantum modes and no thermal expansion, times Skodje and Truhlar's tunnelling factor for a parabolic barrier. A prefactor is one saddle's rate divided by exp(−barrier/kT), so it includes the zero-point energy, which the barrier leaves out. Every method's rate has r²SCAN's prefactor, in which any other mode within 15 cm⁻¹ of zero counts as 15. The modes are the whole cell's, at the lower cutoff. Structures and charges are r²SCAN's. A way that was still unjoined after a few rounds of NEBs was dropped, unless those put it under every joined hop, in which case more were run. In, Ga and Zn count as bonded to O, F or N within 2.65, 2.35 and 2.5 Å, and to Cl within 0.35 more. Two anions are bonded within 2.1 Å, or 2.3 with Cl. A metal's count of O leaves out an added O₂. Its bond to O is broken or made if it passes that length by 0.15 Å on both sides.", "film's_making": "The film is modelled by 8 cubic, periodic and stoichiometric cells of 168 atoms, with no surface and no hydrogen of their own. A learned potential cooled each from a melt, at 10 K/ps from 1,900 to 700 K, in a swollen box that it then released, which left it less dense, with wider voids. r²SCAN relaxed the cells to zero pressure, though a cube keeps a shear stress of about 1 GPa, and aged them: it put a vacancy (neutral, and +2) or a proton at each O, or a hydride beside each metal atom, relaxed, undid that and relaxed again, and kept any form that was over 0.04 eV lower with no O–O or metal–metal bond. A wider search can still find lower ones. A sputtered or ALD film isn't made so, and its structure may differ.", "known_errors": "At 14 sites of seven such defects in two compositions, r²SCAN's search was repeated with about twice the starts and paths. Two, of F and Cl in an O's place, found lower starts and hadn't ended. Of the others' 14 lowest barriers, eight stayed within 0.05 eV, and six fell, by 3 to 23%, so a lower hop is often missed. Converged again in cells four times as large, in r²SCAN at the lower cutoff, 13 barriers moved by 0.06 eV (root mean square; 4% of their mean), and one of them by about 20%. Another, which moves 26 atoms, didn't converge there. At the same structures, 94 r²SCAN barriers, none of them O₂'s, differed in VASP by 0.05 eV (root mean square; 4% of their mean), and the oxide ion's by 9%. Against the RPA at the same structures, 131 barriers of F, Cl, N₂ and the oxide ion differed by 8% in r²SCAN, 4% in HSE06, 5% in DD-PBE0 and 14% in HISS (root mean squares, over their mean of 1.3 eV). These defects' prefactors weren't tested, and nor was the harmonic approximation.", "lab_check": "We know of no measured barrier or rate that is surely this defect's, so these values are unchecked.", "cell": {"atoms": "In24 Ga24 Zn24 O96", "side_Å": 13.74, "film's_density_g/cm³": 4.75}, "site": "cell 7, site 146, an O that was chosen beside its cell's widest void", "charges": [{"charge": "0", "start": {"it_is": "an N₂ molecule", "bonds": ["N–N at 1.092 Å"], "its_anions": [{"atom": "N", "its_metals_(and_how_many_O_each_has)": "none", "Bader_charge_e": 0.08}, {"atom": "N", "its_metals_(and_how_many_O_each_has)": "Zn at 2.39 Å (4 O)", "Bader_charge_e": -0.07}]}, "search": "84 relaxations at neighbouring places, 10 NEBs and 4 saddles, some of which may be the same", "hops": "None with a converged saddle, and its charge and spin kept all the way, was found within about 4 eV, which doesn't show that there is none.", "notes": ["It also shifts to and from a neighbouring place, over less than 0.2 eV and with too low a barrier back to count as a hop."]}], "note_on_the_runs": "A run of rough relaxations has up to four, with the time of all and the steps of the longest.", "run_times": ["rough r²SCAN relaxations of a search, in our DFT code, 21 runs (170 atoms): 984 to 3,498 s each on 4 vCPUs (AMD EPYC, AMD EPYC 9755, Intel Xeon).", "rough r²SCAN bands, with their saddles and descents, in our DFT code, 10 runs (170 atoms): 223 to 3,018 s each on 4 vCPUs (AMD EPYC, Intel Xeon)."]}